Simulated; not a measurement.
{"property": "nucleation of a metal on a surface: a small cluster", "metal": "W", "atoms": 2, "substrate": "bare Si₀.₅Ge₀.₅(100), with buckled dimers (p(2×2))", "series": ["W clusters on bare Si₀.₅Ge₀.₅(100), with buckled dimers (p(2×2)), by the number of atoms", "Clusters of 2 atoms on bare Si₀.₅Ge₀.₅(100), with buckled dimers (p(2×2)), by the metal", "Clusters of 2 W atoms, by the substrate"], "slab": "The slab was cut from the bulk crystal, with 7 atomic layers and an H-capped back. The lowest 2 layers and their H are held. Its cell has 72 atoms. The alloy is one random arrangement, with each layer half Ge and every dimer Si–Ge, whereas Ge gathers at a real face.", "method": "Plane-wave PAW DFT, with a dipole correction, a 2×2 k-mesh shifted off Γ and 0.03 eV of Gaussian smearing, from which the energies are extrapolated to none. r²SCAN+rVV10 (cutoff 510 eV) chose the structures. PBEsol (510 eV) and rev-vdW-DF2 (510 eV) relaxed those again wherever they give a value, with no wider search. All are on r²SCAN+rVV10's lattice. HSE06+D3(BJ) (510 eV) gives single points on r²SCAN+rVV10's structures. In the DFT code each final energy had a search for lower electronic states with collinear spins, which doesn't try every magnetic order. There is no spin–orbit, zero-point or thermal term, and no vibrations were calculated. The free atom is in each method's lowest state, which needn't be the real atom's.", "search": "The learned potentials PET-MAD-S v1.6.0 and PET-OMat-S v1.0.0 (with D3) and a third one relaxed 430 random, grown and altered starts, and any that split or came within 4.3 Å of its periodic image was dropped. r²SCAN+rVV10 at 450 eV on a 1×1 k-mesh shifted off Γ began to relax 8 of their low structures, and went on with 1, of which 1 had the full settings. A potential also chose some of the relaxations' steps, but every structure here ends on DFT's own forces (at most 0.06 eV/Å, or 0.08 in the other relaxed methods).", "definitions": "On the learned potentials most of this metal's clusters break bonds of this surface, so flat and heaped ones aren't compared. The energies are of the lowest structure that was met by relaxing clusters onto the surface, and include any reaction, so the binding against free atoms is only a lower bound. A positive binding is a gain.", "known_errors": "This method missed our own marks against measurements. In r²SCAN+rVV10, dimers' binding on metals had a median error of 47% (0.09 eV; always guessing the measured median gives 34%), too strong in 6 of 14, with the right sign in 10 of 11 changes over 0.1 eV. Lone atoms' binding, nearly all on metals, had a median error of 26% (0.53 eV; always guessing the measured median gives 15%), too strong in 21 of 26, with the right sign in 48 of 62 changes over 0.1 eV. Whether the flat cluster of six is the lower gave the observed wetting in 50 of 59 pairs, and wrongly said 'wets' in 9 and 'does not wet' in 0, while guessing that metals alone are wetted gets 50. No nitride, silica or passivated face was among these. A search of twice the effort from another seed, on 5 random pairs of this sort, ended over 0.1 eV lower for 3 of 10 structures and as much higher for 1 (by at most 0.6 eV, or 4% of that one's binding against free atoms).", "doubts": ["Some of these results are doubtful; see the notes after them."], "energies_eV": {"energy per atom over the bulk metal": {"r²SCAN+rVV10": 2.24, "PBEsol": 2.05, "rev-vdW-DF2": 2.12}, "binding per atom, against free atoms": {"r²SCAN+rVV10": 6.12, "PBEsol": 7.09, "rev-vdW-DF2": 6.61, "HSE06+D3(BJ)": 5.8}}, "structures_in_r²SCAN+rVV10": {"surface_cell_ang": [[11.07, 0.0], [0.0, 11.07]], "lowest": {"shape": "a line", "distances_between_neighbours_ang": [2.87], "each_atom's_nearest_in_the_slab_ang": ["Si 2.40, Si 2.43, Si 2.50, Si 2.54, Ge 2.55, Si 2.61", "Ge 2.43, Si 2.45, Si 2.51, Si 2.54, Ge 2.55, Ge 2.72"], "heights_over_the_clean_slab's_highest_atom_but_H_ang": [-0.57, -0.55], "slab_bonds_parted": {"Ge–Si": 1}, "largest_move_of_a_slab_atom_but_H_ang": 1.13, "bader_charge_e": 0.54, "atoms'_Hirshfeld_moments_muB": [0.0, 0.0], "moment_of_the_cell_muB": 0.0, "highest_filled_and_lowest_empty_level_on_the_mesh_from_the_vacuum_eV": [-5.06, -4.45], "binding_within_the_cluster_lifted_off_and_frozen_eV": 1.94, "binding_of_that_frozen_cluster_to_the_slab_eV": 10.29, "distance_to_its_periodic_image_ang": 9.2, "atoms_from_its_middle_ang": ["W 1.01 1.02 -0.01", "W -1.01 -1.02 0.01"], "nearest_slab_atoms_ang": ["Si 2.80 0.13 -1.33", "Ge -0.18 -2.85 -1.36", "Si -0.05 2.93 -1.09", "Si -2.96 0.03 -1.04", "Si -1.43 1.43 0.31", "Si -1.95 -3.36 0.33", "Si 3.39 1.85 0.26", "Ge 1.49 -1.46 0.32", "Si 1.23 1.42 -2.59", "Ge -1.55 -1.14 -2.65", "Ge 1.66 3.71 0.63", "Ge -3.83 -1.66 0.58"]}}, "states_in_HSE06+D3(BJ)": {"lowest": {"moment_of_the_cell_muB": 0.0, "highest_filled_and_lowest_empty_level_on_the_mesh_from_the_vacuum_eV": [-5.16, -4.24]}, "clean slab": {"band_edges_from_the_vacuum_on_a_2x2_mesh_through_Gamma_eV": [-5.41, -4.6]}}, "lone_adatom": {"in_r²SCAN+rVV10": {"each_atom's_nearest_in_the_slab_ang": ["Ge 2.38, Si 2.42, Si 2.45, Si 2.46, Si 2.47, Ge 2.47"], "heights_over_the_clean_slab's_highest_atom_but_H_ang": [-0.51], "largest_move_of_a_slab_atom_but_H_ang": 0.67, "bader_charge_e": 0.22, "atoms'_Hirshfeld_moments_muB": [0.2], "moment_of_the_cell_muB": 2.0, "highest_filled_and_lowest_empty_level_on_the_mesh_from_the_vacuum_eV": [-4.78, -4.4]}}, "free_atom's_unpaired_electrons": {"r²SCAN+rVV10": 6.0, "PBEsol": 6.0, "rev-vdW-DF2": 6.0, "HSE06+D3(BJ)": 6.0}, "bulk_metal_cohesive_energy_eV": {"r²SCAN+rVV10": 8.35, "PBEsol": 9.14, "rev-vdW-DF2": 8.73}, "clean_slab_in_r²SCAN+rVV10": {"band_edges_from_the_vacuum_on_a_2x2_mesh_through_Gamma_eV": [-5.27, -4.82]}, "notes_on_the_results": {"doubts": ["Under the lone adatom, a slab atom over 4.5 Å away moved by 0.5 Å, so its energy may include a change of the surface itself.", "Where a surface reacts, a wider search often finds a lower lone adatom, and this one has had none. So no binding of a lone adatom, or against one, is given.", "On the learned potentials, bonds of the slab parted under 59% of the clusters of four that were let down on it. Such structures are many, so a lower one may well have been missed, for the lone adatom too.", "The program questioned the state or energy of the lone adatom in HSE06+D3(BJ) (dispersion_reference_change), the lowest cluster in HSE06+D3(BJ) (dispersion_reference_change) and the clean slab in HSE06+D3(BJ) (dispersion_reference_change)."]}, "run_times": ["relaxations with a learned potential, and not DFT, 3 runs (73 to 74 atoms): 6 to 12 s each on one shared H100.", "search for a cluster's structures on the learned potential PET-MAD-S v1.6.0, 2 runs (73 to 74 atoms): 290 to 503 s each on 8 vCPUs (AMD EPYC, Intel Xeon).", "search for a cluster's structures on the learned potential PET-OMat-S v1.0.0, 2 runs (73 to 74 atoms): 218 to 363 s each on 8 vCPUs (Intel Xeon).", "r²SCAN+rVV10 points of a first look at a cluster, in the DFT code, 12 runs (73 to 74 atoms): 107 to 607 s each on 8 vCPUs (AMD EPYC, AMD EPYC 9755, Intel Xeon).", "r²SCAN+rVV10 points of a first look at a cluster (first steps chosen on PET-MAD-S v1.6.0, corrected to them), in the DFT code, 2 runs (73 to 74 atoms): 213 to 439 s each on 8 vCPUs (Intel Xeon).", "r²SCAN+rVV10 points of a first look at a cluster (first steps chosen on PET-OMat-S v1.0.0, corrected to them), in the DFT code, 2 runs (73 to 74 atoms): 209 to 571 s each on 8 vCPUs (Intel Xeon).", "r²SCAN+rVV10 points that relax a cluster (first steps chosen on PET-OMat-S v1.0.0, corrected to them), in the DFT code, 2 runs (73 to 74 atoms): 112 to 165 s each on 8 vCPUs (AMD EPYC, Intel Xeon).", "r²SCAN+rVV10 points that relax a cluster, with the search for lower states (first steps chosen on PET-OMat-S v1.0.0, corrected to them), in the DFT code (74 atoms): 407 s on 16 vCPUs (Intel Xeon).", "PBEsol points that relax a cluster, with the search for lower states (first steps chosen on PET-OMat-S v1.0.0, corrected to them), in the DFT code (74 atoms): 107 s on 16 vCPUs (AMD EPYC).", "rev-vdW-DF2 points that relax a cluster, with the search for lower states (first steps chosen on PET-OMat-S v1.0.0, corrected to them), in the DFT code (74 atoms): 163 s on 16 vCPUs (AMD EPYC).", "HSE06+D3(BJ) single point of a cluster on its slab, with the search for lower states, in the DFT code, 2 runs (73 to 74 atoms): 51 to 55 s each on one H100.", "r²SCAN+rVV10 single points of a cluster lifted off its slab, with the search for lower states, in the DFT code (2 atoms): 182 s on 8 vCPUs (AMD EPYC 9755).", "r²SCAN+rVV10 relaxation of a clean slab (72 atoms): 139 s on 16 vCPUs (AMD EPYC).", "test of whether clusters break a slab's bonds, on the learned potential PET-MAD-S v1.6.0 (76 atoms): 121 s on 4 vCPUs (Intel Xeon).", "test of whether clusters break a slab's bonds, on the learned potential PET-OMat-S v1.0.0 (76 atoms): 100 s on 4 vCPUs (Intel Xeon).", "drawing of a cluster's random starts, 5 runs (73 to 75 atoms): 2 to 3 s each on 4 vCPUs (AMD EPYC).", "r²SCAN+rVV10 points that relax a cluster (first steps chosen on PET-MAD-S v1.6.0, corrected to them), in the DFT code (73 atoms): 280 s on 8 vCPUs (AMD EPYC 9755).", "r²SCAN+rVV10 points that relax a cluster, with the search for lower states (first steps chosen on PET-MAD-S v1.6.0, corrected to them), in the DFT code (73 atoms): 661 s on 16 vCPUs (AMD EPYC 9755).", "PBEsol relaxation of a clean slab, 2 runs (72 atoms): 73 to 174 s each on 16 vCPUs (AMD EPYC, Intel Xeon 6975P-C).", "PBEsol points that relax a cluster, with the search for lower states (first steps chosen on PET-MAD-S v1.6.0, corrected to them), in the DFT code (73 atoms): 306 s on 16 vCPUs (Intel Xeon).", "rev-vdW-DF2 relaxation of a clean slab, 2 runs (72 atoms): 48 to 114 s each on 16 vCPUs (AMD EPYC).", "rev-vdW-DF2 points that relax a cluster, with the search for lower states (first steps chosen on PET-MAD-S v1.6.0, corrected to them), in the DFT code (73 atoms): 196 s on 16 vCPUs (AMD EPYC).", "r²SCAN+rVV10 single point of a clean slab, with the search for lower states, in the DFT code (72 atoms): 345 s on 16 vCPUs (Intel Xeon).", "r²SCAN+rVV10 states of a free atom in the DFT code (1 atoms): 32 s on 8 vCPUs (AMD EPYC).", "r²SCAN+rVV10 relaxation of a bulk metal in the DFT code (1 atoms): 8 s on 8 vCPUs (AMD EPYC).", "r²SCAN+rVV10 single point of a clean slab, for its band edges, in the DFT code (72 atoms): 17 s on 32 vCPUs (Intel Xeon).", "PBEsol single point of a clean slab, with the search for lower states, in the DFT code (72 atoms): 127 s on 16 vCPUs (Intel Xeon).", "PBEsol states of a free atom in the DFT code (1 atoms): 14 s on 8 vCPUs (AMD EPYC).", "PBEsol relaxation of a bulk metal in the DFT code (1 atoms): 8 s on 8 vCPUs (AMD EPYC).", "rev-vdW-DF2 single point of a clean slab, with the search for lower states, in the DFT code (72 atoms): 107 s on 16 vCPUs (AMD EPYC).", "rev-vdW-DF2 states of a free atom in the DFT code (1 atoms): 27 s on 8 vCPUs (AMD EPYC).", "rev-vdW-DF2 relaxation of a bulk metal in the DFT code (1 atoms): 9 s on 8 vCPUs (AMD EPYC).", "HSE06+D3(BJ) single point of a clean slab, with the search for lower states, in the DFT code (72 atoms): 817 s on 32 vCPUs (Intel Xeon).", "HSE06+D3(BJ) states of a free atom in the DFT code (1 atoms): 36 s on 8 vCPUs (AMD EPYC).", "HSE06+D3(BJ) single point of a clean slab, for its band edges, in the DFT code (72 atoms): 75 s on 32 vCPUs (Intel Xeon)."]}